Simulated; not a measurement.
{"formula": "Ti3Nb3Ge2", "space_group": "R32", "property": "orbital make-up of the electronic states", "method": {"name": "r²SCAN, with Löwdin's projections of the states", "program": "our DFT code", "known_error": "In our tests on 61 crystals, our DFT code and VASP agreed within 0.05 eV on a centre and 1 point on a share nine times in ten, but another choice of orbitals often changes a share by 10 to 60% of itself, and typically moves a centre by 0.1 eV, or by 0.3 for an early metal's d and 0.7 for a metal's p."}, "notes": ["Our DFT code projects the states on free atoms' orbitals, made orthogonal by Löwdin's method, and our own script averages over energy, so counts and shares are approximate.", "A shell's centre is the mean energy of the middle 80% of its filled states, over all its element's atoms, and its marks are the means around their 10% and 90% points. Its count includes its share of the bonds, so a formally empty shell has one too.", "Energies are from the Fermi level, and states are counted down to −17 eV. A shell may have gaps between its marks, so its centre is a mean and needn't be a level. Weight in a distant band can pull a mark far out, and the centre too.", "Densities of states are of both spins, and are converged to about 5%, except beside narrow peaks and in dips. Those at the Fermi level are averaged over about 0.1 eV, so beside a steep edge they take in its tail.", "The rest of the states lies in shells that aren't named, such as most elements' outer s, or in no orbital, as between the atoms. Most metals' empty p shells aren't projected on, so their neighbours' counts and shares take in part of that weight."], "caution": "The crystal's structure or ground state is in some doubt; see the notes after the results.", "structure": {"cell": {"a": 7.198, "c": 8.831}, "sites": [["Ti", "9d", 0.7452, 0, 0], ["Nb", "9e", 0.2478, 0, 0.5], ["Ge", "6c", 0, 0, 0.2493]], "relaxed_in": "r²SCAN", "starting_structure": "a guess, made by putting other elements into another crystal's structure, and relaxing or resizing it with learned potentials"}, "values": {"filled_shells": {"Ti 3d": {"electrons_per_atom": 2.9, "centre_eV": -1.54, "lower_mark_eV": -3.7, "upper_mark_eV": -0.2}, "Nb 4d": {"electrons_per_atom": 4.4, "centre_eV": -1.84, "lower_mark_eV": -4.5, "upper_mark_eV": -0.3}, "Ge 4s": {"electrons_per_atom": 1.3, "centre_eV": -9.34, "lower_mark_eV": -9.8, "upper_mark_eV": -7.0}, "Ge 4p": {"electrons_per_atom": 3.1, "centre_eV": -3.35, "lower_mark_eV": -4.8, "upper_mark_eV": -1.2}}, "states_at_the_fermi_level_per_eV_per_atom": 1.17, "mean_states_per_eV_per_atom_in_ranges_from_the_fermi_level": {"−1.5 to 0 eV": 0.99, "−0.3 to 0 eV": 1.12, "0 to 0.3 eV": 1.21, "0 to 1.5 eV": 0.69}, "shares_at_the_fermi_level_percent": {"Ti 3d": 42, "Nb 4d": 42, "Ge 4p": 6, "Ge 4s": 1, "the rest": 9}, "states_at_the_fermi_level_per_eV_per_atom_of_its_element": {"Ti 3d": 1.32, "Nb 4d": 1.32, "Ge 4s": 0.026, "Ge 4p": 0.28}}, "ground_state": {"method": "r²SCAN", "program": "our DFT code", "energy_above_hull_meV_per_atom": 95, "magnetic_order": "ferromagnetic", "kind_of_order_is_decided_in_this_method": false}, "notes_on_the_results": {"notes": ["Within 1.5 eV of the Fermi level the density of states, per eV and atom and averaged over about 0.1 eV, is highest (1.22) at +0.25 eV. It stays above half of that from −2.18 to +0.53 eV, which reaches beyond those 1.5 eV. Within 1.5 eV of the Fermi level it is lowest (0.36) at +0.75 eV.", "The remaining notes are on the crystal's structure and ground state.", "The magnetic order is undecided, since the lowest states are too close to rank with confidence. DFT often gives a metal weak moments that the real one lacks, so this one's may not be real."]}, "run_times": {"this_property": ["Our DFT code, r²SCAN single point with density of states (8 atoms, 7×7×7 k-mesh, 13×13×13 k-mesh for the density of states, spin-polarised): 76 s on 16 vCPUs (Intel Xeon)."]}}